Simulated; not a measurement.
{"material": "amorphous Si₄₆Al₃₈Sc₁₆ oxynitride with 23% N", "family": "silicate, aluminate and oxynitride glasses", "design": {"Al": 38, "Mg": 0, "Sr": 0, "La": 0, "Y": 0, "Sc": 16, "Ta": 0, "Ti": 0, "nitrogen": 23}, "nominal_atomic_percent": {"Si": 18.03, "Al": 14.89, "Sc": 6.27, "O": 46.82, "N": 13.99}, "method": "One small cell of this glass, which a learned potential quenched from the melt. r²SCAN in the DFT code relaxed the atoms without spin, in a cell whose volume the potential had set, and HSE06 was run on the result. A gap lies between a cell's highest filled and lowest empty levels at Γ, so tail and defect states count. The formation energy is from the elements' crystals and O₂ and N₂ molecules, with no correction. The quench is many orders of magnitude faster than any real melt's, and the glass has no hydrogen or pores, so a deposited film may be denser or lighter. This composition may crystallise, unmix or lose nitrogen when it is really melted.", "check_against_measurements": "None of these values has been checked against measurements.", "atoms_in_the_cell": {"Al": 12, "N": 11, "O": 37, "Sc": 5, "Si": 14}, "shows_crystalline_order": false, "formation_energy_ev_per_atom": -2.627, "r2scan_gap_ev": 3.564, "hse06_gap_ev": 4.655, "relaxation": {"converged": true, "steps": 8, "energy_change_ev": -0.121, "largest_force_left_ev_per_angstrom": 0.027}, "structure_from_the_learned_potential": {"cubic_cell_side_angstrom": 9.89, "positions_angstrom": {"Al": [[8.822, 7.289, 1.999], [2.944, 4.51, 2.917], [3.583, 0.117, 9.131], [0.501, 4.605, 0.99], [1.37, 8.988, 1.478], [5.781, 6.805, 7.811], [8.965, 0.872, 5.986], [4.075, 6.159, 5.153], [1.639, 0.759, 4.178], [8.885, 5.698, 8.946], [0.599, 8.833, 8.262], [9.817, 5.148, 3.841]], "N": [[7.638, 8.57, 1.351], [0.544, 6.523, 5.106], [1.926, 0.546, 2.392], [2.921, 1.584, 9.798], [8.124, 6.138, 3.371], [7.264, 1.227, 5.116], [2.475, 8.768, 8.306], [0.14, 9.385, 0.092], [3.015, 7.097, 3.858], [6.826, 3.408, 3.568], [4.155, 6.855, 6.877]], "O": [[8.936, 4.033, 2.314], [5.138, 7.835, 2.26], [3.353, 4.509, 4.707], [7.235, 8.511, 4.36], [0.969, 2.805, 0.971], [3.93, 5.561, 1.947], [1.953, 5.11, 9.637], [5.737, 6.211, 4.624], [9.203, 4.032, 9.493], [3.199, 2.932, 2.308], [9.811, 1.069, 4.43], [3.015, 3.534, 7.146], [5.14, 3.853, 9.373], [8.556, 1.372, 1.314], [2.725, 7.822, 1.119], [7.548, 0.552, 9.116], [4.858, 0.36, 7.879], [7.223, 3.707, 6.279], [9.419, 6.244, 0.708], [4.958, 2.667, 5.542], [1.258, 5.016, 2.668], [9.818, 7.125, 7.968], [6.066, 0.339, 2.817], [9.467, 3.764, 4.886], [2.493, 1.942, 5.092], [6.601, 8.311, 7.965], [5.315, 9.504, 0.251], [4.937, 6.474, 9.445], [9.355, 5.016, 7.153], [6.663, 5.118, 1.311], [7.879, 6.742, 6.084], [7.07, 5.685, 8.651], [1.827, 9.056, 5.017], [9.609, 9.556, 6.982], [9.252, 2.304, 7.134], [0.502, 7.977, 2.798], [4.911, 9.522, 5.143]], "Sc": [[9.517, 2.158, 9.383], [8.536, 2.137, 3.213], [3.211, 3.501, 9.086], [3.573, 8.868, 6.396], [2.95, 6.782, 8.96]], "Si": [[6.167, 9.667, 8.662], [1.45, 7.656, 4.22], [2.306, 1.894, 1.453], [6.293, 9.857, 4.434], [7.421, 4.665, 2.659], [3.413, 3.105, 5.664], [3.692, 7.108, 2.284], [9.455, 6.551, 6.453], [8.458, 9.811, 0.552], [8.835, 3.68, 6.376], [6.485, 2.807, 5.102], [5.915, 5.164, 9.794], [7.166, 6.911, 4.607], [6.035, 9.028, 1.712]]}}, "structure_relaxed_by_dft": {"cubic_cell_side_angstrom": 9.89, "positions_angstrom": {"Al": [[8.809, 7.296, 2.005], [2.974, 4.5, 2.909], [3.53, 0.115, 9.083], [0.534, 4.622, 0.996], [1.353, 9.01, 1.477], [5.77, 6.787, 7.815], [8.964, 0.867, 5.98], [4.086, 6.16, 5.134], [1.63, 0.77, 4.19], [8.87, 5.695, 8.957], [0.574, 8.833, 8.252], [9.836, 5.147, 3.85]], "N": [[7.624, 8.572, 1.344], [0.534, 6.542, 5.114], [1.917, 0.557, 2.404], [2.841, 1.572, 9.762], [8.15, 6.133, 3.376], [7.267, 1.234, 5.104], [2.453, 8.733, 8.27], [0.135, 9.391, 0.078], [3.009, 7.118, 3.875], [6.831, 3.413, 3.571], [4.17, 6.844, 6.855]], "O": [[8.936, 4.029, 2.303], [5.112, 7.863, 2.274], [3.369, 4.508, 4.699], [7.256, 8.513, 4.325], [0.974, 2.824, 1.008], [3.945, 5.58, 1.961], [1.975, 5.113, 9.658], [5.748, 6.211, 4.589], [9.247, 4.046, 9.491], [3.227, 2.956, 2.229], [9.799, 1.075, 4.425], [3.023, 3.546, 7.161], [5.153, 3.829, 9.433], [8.572, 1.361, 1.283], [2.703, 7.825, 1.127], [7.538, 0.507, 9.095], [4.838, 0.316, 7.868], [7.255, 3.7, 6.264], [9.426, 6.254, 0.718], [4.973, 2.684, 5.583], [1.277, 5.02, 2.678], [9.772, 7.121, 7.988], [6.061, 0.351, 2.813], [9.504, 3.769, 4.892], [2.508, 1.951, 5.09], [6.584, 8.284, 7.994], [5.298, 9.507, 0.256], [4.914, 6.454, 9.435], [9.347, 5.016, 7.156], [6.666, 5.175, 1.338], [7.86, 6.747, 6.074], [7.052, 5.673, 8.681], [1.802, 9.069, 5.041], [9.569, 9.508, 6.953], [9.297, 2.297, 7.136], [0.496, 7.997, 2.803], [4.938, 9.489, 5.13]], "Sc": [[9.6, 2.176, 9.451], [8.537, 2.132, 3.194], [3.235, 3.5, 9.099], [3.588, 8.834, 6.367], [2.934, 6.775, 8.973]], "Si": [[6.146, 9.642, 8.668], [1.441, 7.677, 4.23], [2.311, 1.883, 1.453], [6.306, 9.859, 4.418], [7.434, 4.664, 2.661], [3.421, 3.116, 5.676], [3.673, 7.124, 2.301], [9.437, 6.554, 6.46], [8.446, 9.797, 0.52], [8.866, 3.665, 6.375], [6.489, 2.811, 5.105], [5.891, 5.164, 9.828], [7.17, 6.917, 4.59], [6.018, 9.038, 1.711]]}}, "run_times": ["a learned potential's quench at 7 K/ps in LAMMPS, 4 melts to a run, 4 runs (398 atoms): 4,153 to 4,615 s each on 4 vCPUs (AMD EPYC).", "a learned potential's quench of 6 small cells in LAMMPS (79 atoms): 284 s on 4 vCPUs (AMD EPYC).", "r²SCAN relaxation, 6 runs (79 to 82 atoms): 27 to 58 s each on 16 vCPUs (AMD EPYC).", "r²SCAN single point, 6 runs (79 to 82 atoms): 8 to 13 s each on 16 vCPUs (AMD EPYC, Intel Xeon).", "HSE06 single point, 6 runs (79 to 82 atoms): 11 to 23 s each on 16 vCPUs (AMD EPYC)."]}